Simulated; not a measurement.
{"property": "local vibrational modes of a defect", "host": "wurtzite BeO", "formula": "BeO", "defect": "B on a site of Be", "symbol": "B_Be", "charge": "-3", "space_group_of_the_host": "P6_3mc", "series": ["Local modes of an atom on a site of Be in wurtzite BeO", "Local modes of B_Be in wurtzite BeO, by charge", "Local modes of B_Be(-3) across hosts"], "method": "Every value is calculated by DFT, and not measured, in the plane-wave PAW program VASP 6.6.1, and is in the meta-GGA r²SCAN unless it's under another method's name. The cell has 104 sites, on the lattice of r²SCAN in our DFT code, with one mean-value k-point, a cutoff of 500 eV and the PAW files B_GW, Be and O_GW_new. Its charge has a uniform background, and its forces no correction for that. Each run began with a rough one in PBEsol, from neutral atoms, whose mismatch in charge can set off a BRMIX warning there. The form and spin that it starts from were the lowest at this charge in HSE06, in a search of many sites, shapes and spins in our DFT code, on an earlier build, in which this charge is stable for some Fermi levels. That leaves out states whose carrier spreads into the host's bands. Such a search misses a lower form in about 4% of cases. r²SCAN relaxed that start, and moved the light atom (B#1) by ±0.02 Å along three axes. The other force constants began as the perfect supercell's in r²SCAN, with guessed springs for new bonds. Those that a local mode needs were then calculated, by further moves along it, until at least 95% of it lay along calculated moves. That analysis is by our own code. To compare methods, the screened hybrid HSE06 and the GGAs PBEsol and RPBE were each set to relax the defect in that cell, and to move it there along the highest of those modes, up to three (only the highest of a degenerate set), allowing for a small change in their shape. All keep that one lattice. Each method's own would change its values. There is no dispersion term, spin–orbit coupling, temperature or zero-point expansion of the lattice.", "lab_check": "For modes of heavier atoms, r²SCAN passed a check against 45 measured lines in semiconductors, with none in an oxide. It found no mode for one. Its harmonic values of the rest were 2.0% off on average and 9% at worst, and its changes between defects in one host were 8% off, with the right sign in 269 of the 270 that were over 3%. HSE06 was about 2% off, and PBEsol and RPBE 3 to 4% too low. Over both H and heavier atoms, 45 isotope shifts were 4.6% off. Most of the measured lines were read in abstracts, reviews and tables, and no mode in a gap of the host's bands was among them.", "known_error": "In 95 defects in oxides, nitrides and other crystals with wide gaps, a cell of about twice this size changed local modes by 0.5% on average and 2.6% at most, but for one that relaxed otherwise. A 2×2×2 k-mesh changed those of about 120 defects by 0.2% on average and 3% at most. Harder PAW files at 950 eV changed 115 defects' modes by 0.5% on average and 7% at most. Moving every atom changed three defects' by at most 0.2%. A mode near a band's edge can count as local in one cell and not in another, and one can be missed if it's weakly localised, above all in a gap, or if it lies mostly on a displaced neighbour. Under 1,000 cm⁻¹ HSE06's values, which come from its forces, are now and then rough. ", "definitions": "A local mode here lies outside the perfect crystal's phonon bands (over 1% above their top, or in a gap and 2.5% clear of them), and has at least 30% of its kinetic energy on the light atoms and their neighbours. The defect's other atoms may have modes of their own, which are given apart, and only where they were calculated and lie over 2% above the bands. The point group is that of the atoms within about 3 Å of the defect, to 0.05 Å. Modes that it makes degenerate are given as one, at their mean, since the cell's shape and its k-points can split them, and can lower the point group too. Wavenumbers are harmonic unless they're called anharmonic, and are for each element's commonest isotope. Whether a mode shows in infrared absorption or Raman scattering isn't calculated. A light atom's force constants and own wavenumbers are with every other atom held, along its three principal axes, and aren't lines of a spectrum. Its quartiles are those of the wavenumbers among which its kinetic energy along that axis is shared once all atoms move. Inside the host's bands these are rough, since they rest mostly on the perfect crystal's force constants, and are no sharp lines. A small v is a vacancy.", "notes": ["PBEsol has no values, as by our test it relaxed to another structure, or put the unpaired electrons elsewhere."], "structure_in_r²SCAN": {"shape": "One B lies 0.79 Å from a 4-fold site of O, with 1 O at 1.37 Å and 4 Be at 1.76 to 2.05 Å. A 4-fold site of Be is empty, 1.33 Å from the B. Of the host's other atoms, these have drawn together: Be–Be from 2.69 to 2.15 Å, Be–Be from 2.69 to 2.26 Å and Be–Be from 2.68 to 2.11 Å. Of the host's other atoms, these have drawn apart: O–Be from 1.64 to 2.75 Å, Be–O from 1.64 to 2.46 Å and Be–O from 1.65 to 2.57 Å.", "point_group": "C1", "atoms_Å": {"B#1": "0.000 0.000 0.000", "O#2": "1.324 0.209 -0.297", "Be#3": "-1.004 1.269 0.702", "Be#4": "0.650 0.378 -1.710", "Be#5": "-1.466 0.314 -1.308", "Be#6": "0.425 0.382 1.973"}, "largest_force_left_eV/Å": 0.006}, "electrons_in_r²SCAN": {"net_spin_μB": 0, "least_gap_within_one_spin_at_the_k_point_eV": 3.46, "energies_of_other_net_spins_above_it_unrelaxed_eV": {"2 μB": 2.63}}, "top_of_the_host's_phonon_bands_in_r²SCAN": "1090 cm⁻¹, from the force constants of a perfect cell of 224 sites. Those lack the long-range field of the longest longitudinal optical waves, which may lie higher, or in a gap. Without that field a gap among the optical bands can also close, and a mode in it then isn't listed.", "local_modes": [{"r²SCAN_wavenumber_cm⁻¹": 1342, "degeneracy": 1, "lies": "23% above the host's phonon bands", "motion": "It mainly stretches O#2–B#1.", "shares_of_its_kinetic_energy": {"B#1": 0.57, "O#2": 0.34, "Be#3": 0.03}, "moves_for_a_longest_of_1": {"B#1": "-0.94 0.14 0.31", "O#2": "0.64 0.10 -0.06", "Be#3": "0.15 -0.19 -0.09", "Be#4": "-0.11 -0.03 -0.15", "Be#5": "0.07 -0.04 0.02", "Be#6": "-0.05 0.00 -0.02"}, "changes_of_bonds_with_those_moves": {"B#1–O#2": 1.59, "B#1–Be#3": -1.02, "B#1–Be#4": 0.67, "B#1–Be#5": -0.58, "B#1–Be#6": -0.15}, "direction_of_B#1's_move": "72° from the c axis", "isotopes_in_r²SCAN": [{"change": "¹⁰B in place of ¹¹B at B#1", "wavenumber_cm⁻¹": 1380, "shift_cm⁻¹": 37.8}, {"change": "¹⁸O in place of ¹⁶O at O#2", "wavenumber_cm⁻¹": 1317, "shift_cm⁻¹": -25.1}], "by_method_cm⁻¹": {"r²SCAN": 1342, "HSE06": 1317, "RPBE": 1245}, "methods'_range_as_%_of_their_mean": 7.4}], "light_atoms_in_r²SCAN": [{"atom": "B#1", "neighbours_Å": {"O#2": 1.373, "Be#3": 1.764, "Be#4": 1.868, "Be#5": 1.99, "Be#6": 2.054}, "principal_axes": [{"axis": "-0.91 0.19 0.36", "force_constant_eV/Å²": 48.8, "own_wavenumber_cm⁻¹": 1098, "quartiles_cm⁻¹": [690, 1340, 1340]}, {"axis": "0.37 -0.01 0.93", "force_constant_eV/Å²": 19.0, "own_wavenumber_cm⁻¹": 685, "quartiles_cm⁻¹": [540, 700, 800]}, {"axis": "-0.19 -0.98 0.06", "force_constant_eV/Å²": 11.2, "own_wavenumber_cm⁻¹": 525, "quartiles_cm⁻¹": [140, 430, 620]}]}], "bonds_by_method_Å": {"B#1–O#2": {"r²SCAN": 1.373, "HSE06": 1.385, "RPBE": 1.414}}, "host_crystal": {"primitive_cell_Å": ["2.6907 0.0000 0.0000", "-1.3454 2.3303 0.0000", "0.0000 0.0000 4.3706"], "supercell_matrices": {"104 sites": [[-1, -4, 0], [-3, 1, 0], [-1, -2, -2]]}}, "run_times": ["r²SCAN relaxation, force constants and local modes, in VASP, in the small cell (104 atoms): 1,224 s on 16 vCPUs (AMD EPYC).", "HSE06 relaxation and displacements, in VASP, in the small cell (104 atoms): 1,550 s on 16 vCPUs (Intel Xeon).", "PBEsol relaxation and displacements, in VASP, in the small cell (104 atoms): 414 s on 16 vCPUs (AMD EPYC).", "RPBE relaxation and displacements, in VASP, in the small cell (104 atoms): 343 s on 16 vCPUs (Intel Xeon).", "r²SCAN single point at another spin, in VASP, in the small cell (104 atoms): 88 s on 16 vCPUs (AMD EPYC)."]}